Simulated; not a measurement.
{"material": "Ia-3 Tm₂O₃(110) on R3m GeTe(11-20)", "family": "junctions of semiconductors and insulators", "design": {"substrate": "GeTe", "film": "Tm2O3", "fit": 1}, "method": "One abrupt interface between two stoichiometric slabs in vacuum, at 0 K, with the film strained to the substrate. Indices are on the axes of each space group's standard setting. Each crystal was relaxed beforehand in r²SCAN+rVV10 in VASP. The learned potential PET-MAD ranked its faces and endings, and with D3 chose the arrangement, and but for magnetic metals and some other magnets set the film's thinning and inner displacements and each slab's far face, which DFT holds as they are. r²SCAN+rVV10 in our DFT code (PAW, 480 eV, dipole correction) relaxed up to 6 Å on each side of the interface, and the same atoms of each slab alone, for up to three pairs of endings. The values are those of the pair with the highest work of separation less the cost of its two cuts, which is the potential's less what the bare slabs gain in DFT. Band edges are those of the unstrained bulk crystals in HSE06, plus any spin–orbit shift, lined up by the atoms' potentials in each slab's middle, and followed to the interface along any field there. The spin–orbit shifts of GeTe are HSE06's own, on that build. They're how far the whole zone's edges move, against the mean potential, when the coupling is turned on. The spin–orbit shifts of Tm₂O₃ are from r²SCAN in VASP.", "check_against_measurements": {"summary": "The valence offsets were compared with published measurements on 103 pairs, whatever face was measured, and the conduction offsets on 40, many of them derived from measured gaps. They were 0.91 and 0.93 eV off (root mean square). Half of the valence offsets were within 0.38 eV, but 19 missed by over 1 eV, and the worst by 3.9 eV. Sorted afterwards, those with a face that is said to be made neutral by a partly filled plane, or with a warning of a field, did no better than predicting no change, and those with a gap of over 6 eV were about 1.2 eV off. The work and the dipole are unchecked. About a fifth of the library was added after this comparison: most of its magnets, ordered alloys and semimetals, every crystal of over 24 atoms, and those with Pr, Nd or a noble gas.", "properties": {"valence offset": {"bar": "missed, with a mean error in a change of 0.92 eV, against a bar of 0.35 and 1.76 for predicting no change", "least_change_taken_as_resolved": "0.95 eV"}, "conduction offset": {"bar": "missed, with a mean error in a change of 0.70 eV, against a bar of 0.35 and 1.42 for predicting no change", "least_change_taken_as_resolved": "0.95 eV"}}}, "known_limit": "Where our DFT code holds a lanthanide's 4f shell in the core, it uses pslibrary's PAW files with an added f projector. That projector was set by agreement with VASP, so a repeat in VASP isn't wholly independent. Our DFT code often warns that a k-mesh, which is shifted off Γ, lacks the crystal's symmetry. For 107 bulk crystals with that warning, the HSE06 gaps were within 0.1 eV of VASP's. Its effect on the slabs is untested.", "warnings": ["The 4f electrons of Tm are held in the core, as for a trivalent atom, by pslibrary's PAW files with an added f projector that was set by agreement with VASP.", "Only those faces of Tm₂O₃ that have small cells were tried, so it may have one of lower energy.", "Nothing tests how far the two crystals would react in time, or whether this interface could be grown. Other faces, endings or oxygen contents can give very different values."], "caution": "Some of these results are doubtful; see the notes after them.", "substrate": {"formula": "GeTe", "space_group": "R3m", "lattice_lengths_A": [4.177, 4.177, 10.751], "face": "(11-20)", "cells_in_the_ending": 1, "outer_planes_before_relaxing": "GeTe, GeTe at 2.1 Å", "on_the_relaxed_bare_face": "each element's outermost atom lies at a depth of 0.0 Å for Te and 0.2 Å for Ge", "hse06_gap_eV": 0.6, "r2scan_rvv10_gap_without_spin_orbit_coupling_eV": 0.55, "spin_orbit_coupling_included": true, "bare_ionisation_energy_eV": 4.66, "bare_electron_affinity_eV": 4.06}, "film": {"formula": "Tm2O3", "space_group": "Ia-3", "lattice_lengths_A": null, "face": "(110)", "cells_in_the_ending": 1, "outer_planes_before_relaxing": "TmO₃, Tm₃O₂ at 0.4 Å, O at 0.6 Å, Tm₃O₃ at 2.0 Å", "on_the_relaxed_bare_face": "each element's outermost atom lies at a depth of 0.0 Å for O and 0.2 Å for Tm", "note": "The lattice lengths are the unstrained crystal's, and the bare levels the strained film's.", "hse06_gap_eV": 5.64, "r2scan_rvv10_gap_without_spin_orbit_coupling_eV": 4.57, "spin_orbit_coupling_included": true, "bare_ionisation_energy_eV": 6.31, "bare_electron_affinity_eV": 0.68}, "fit": null, "values": {"valence_offset_eV": -3.42, "conduction_offset_eV": 1.62, "work_of_separation_J_per_m2": 0.81, "shortest_distance_across_A": 1.86, "interface_dipole_eV": -1.77, "alignment": "straddling (type I), with the lower conduction edge in GeTe and the higher valence edge in GeTe"}, "standard_errors": {"work_of_separation_J_per_m2": 0.01, "valence_offset_eV": 0.07, "conduction_offset_eV": 0.07, "interface_dipole_eV": 0.02, "shortest_distance_across_A": 0.02}, "definitions": {"valence_offset_eV": "The film's valence edge less the substrate's.", "conduction_offset_eV": "The film's conduction edge less the substrate's.", "work_of_separation_J_per_m2": "The energy to part the interface into two relaxed slabs, with the film still strained.", "shortest_distance_across_A": "The shortest distance between an atom of the substrate and one of the film.", "interface_dipole_eV": "How far joining raises the film's levels against the substrate's, from where a common vacuum level puts them.", "standard_errors": "Rough allowances for tied endings, a field in a slab, charge in r²SCAN's bands or a semimetal's gap on the k-mesh. They aren't statistical, and leave out the method's own error."}, "search": ["the learned potential PET-MAD, with D3's dispersion, relaxed 64 placings of 2 pairs of endings, and has a work of separation of 0.89 J/m² for this one", "GeTe ends, before relaxing and in one cell of its face, in GeTe, GeTe at 2.1 Å", "Tm₂O₃ ends, before relaxing and in one cell of its face, in TmO₃, Tm₃O₂ at 0.4 Å, O at 0.6 Å, Tm₃O₃ at 2.0 Å", "the potential has no spin, and was given Y in place of Tm"], "other_endings": ["in the same DFT with Tm₂O₃ ending in Tm₃O₃, TmO₃ at 0.4 Å, TmO₃ at 1.9 Å, Tm₃O₂ at 2.2 Å, which ranks 0.02 J/m² behind: valence offset −3.27 eV, conduction offset +1.76 eV, dipole −1.81 eV and work of separation 0.79 J/m², with a bare ionisation energy of 6.13 eV for Tm₂O₃ and O–Ge nearest across (its joined cell's furthest atom, of Ge, moved 2.19 Å; less sure, for a rearranged joined cell and the start of a reaction or of mixing)", "another pair of endings ties with the first, in this ranking or in the potential's alone, so its values could have come first"], "bonding": "shortest distance across 1.86 Å (O–Ge, the film's atom first); contacts within 1.17 times their covalent radii and 0.7 Å of both atoms' shortest: O–Ge 2.6 per nm² at 1.86–1.96 Å, Tm–Ge 1.9 per nm² at 3.08–3.51 Å, Tm–Te 5.1 per nm² at 3.09–3.72 Å", "structure": {"cell_A": [[8.92, 6.002, 0.0], [-8.077, 12.004, 0.0], [0.0, 0.0, 53.76]], "symbols": "Ge Te Ge Te Ge Te Ge Te Ge Te Ge Te Ge Te Ge Te Ge Te Ge Te Ge Te Ge Te Ge Te Ge Te Ge Te Ge Te Ge Te Ge Te Ge Te Ge Te Ge Te Ge Te Ge Te Ge Te Ge Te Ge Te Ge Te Ge Te Ge Te Ge Te Ge Te Ge Te Ge Te Ge Te Ge Te Ge Te Ge Te Ge Te Ge Te Ge Te Ge Te Ge Te Ge Te Ge Te Ge Te Ge Te Ge Te Ge Te Ge Te Ge Te Ge Te Ge Te Ge Te Ge Te Ge Te Ge Te Ge Te Ge Te Ge Te Ge Te Ge Te Ge Te Ge Te Ge Te Ge Te Ge Te Tm O O O Tm Tm O O O Tm O Tm O O Tm Tm O O Tm O Tm O O O Tm Tm O O O Tm O Tm O O Tm Tm O O Tm O Tm O O O Tm Tm O O O Tm O Tm O O Tm Tm O O Tm O Tm O O O Tm Tm O O O Tm O Tm O O Tm Tm O O Tm O Tm O O O Tm Tm O O O Tm O Tm O O Tm Tm O O Tm O Tm O O O Tm Tm O O O Tm O Tm O O Tm Tm O O Tm O Tm O O O Tm Tm O O O Tm O Tm O O Tm Tm O O Tm O Tm O O O Tm Tm O O O Tm O Tm O O Tm Tm O O Tm O Tm O O O Tm Tm O O O Tm O Tm O O Tm Tm O O Tm O Tm O O O Tm Tm O O O Tm O Tm O O Tm Tm O O Tm O", "substrate_atoms": 132, "positions_from_the_learned_potential_A": [[0.26, 12.07, 6.87], [0.07, 8.76, 6.6], [-1.96, 8.94, 8.48], [-1.95, 11.78, 8.67], [0.48, 12.08, 10.95], [0.1, 8.8, 10.87], [-1.76, 8.99, 12.93], [-1.91, 11.8, 12.93], [0.54, 11.99, 15.02], [0.11, 8.8, 15.02], [-1.76, 8.99, 17.11], [-1.91, 11.8, 17.11], [0.54, 11.99, 19.2], [0.11, 8.8, 19.2], [-1.76, 8.99, 21.28], [-1.91, 11.8, 21.28], [0.25, 12.05, 23.48], [0.1, 8.79, 23.35], [-1.89, 9.06, 25.47], [-1.92, 11.83, 25.5], [1.26, 12.33, 28.67], [0.08, 8.73, 27.41], [8.62, 6.07, 6.87], [0.35, 14.76, 6.6], [-1.68, 14.94, 8.48], [6.4, 5.78, 8.67], [8.83, 6.08, 10.95], [0.38, 14.8, 10.87], [-1.48, 14.99, 12.93], [6.45, 5.79, 12.93], [0.82, 17.99, 15.02], [0.39, 14.8, 15.02], [-1.48, 14.99, 17.11], [6.45, 5.79, 17.11], [0.82, 17.99, 19.2], [0.39, 14.8, 19.2], [-1.48, 14.99, 21.28], [6.45, 5.79, 21.28], [8.76, 6.01, 23.4], [0.39, 14.79, 23.33], [-1.52, 14.9, 25.67], [6.58, 5.75, 25.45], [8.64, 6.02, 27.21], [-0.01, 14.63, 28.16], [4.3, 6.07, 6.87], [-3.97, 14.76, 6.6], [2.08, 2.94, 8.48], [2.08, 5.78, 8.67], [4.51, 6.08, 10.95], [4.14, 2.79, 10.87], [2.28, 2.99, 12.93], [2.13, 5.79, 12.93], [4.58, 5.99, 15.02], [-3.92, 14.8, 15.02], [2.28, 2.99, 17.11], [2.13, 5.79, 17.11], [4.58, 5.99, 19.2], [4.15, 2.79, 19.2], [2.28, 2.99, 21.28], [2.13, 5.79, 21.28], [4.55, 6.07, 23.29], [4.15, 2.81, 23.39], [2.07, 3.0, 25.4], [1.98, 5.82, 25.46], [5.57, 6.57, 28.94], [4.12, 3.19, 27.23], [4.58, 12.07, 6.87], [4.39, 8.76, 6.6], [2.36, 8.94, 8.48], [2.36, 11.78, 8.67], [4.79, 12.08, 10.95], [4.42, 8.8, 10.87], [2.56, 8.99, 12.93], [2.41, 11.8, 12.93], [4.86, 11.99, 15.02], [4.43, 8.8, 15.02], [2.56, 8.99, 17.11], [2.41, 11.8, 17.11], [4.86, 11.99, 19.2], [4.43, 8.8, 19.2], [2.56, 8.99, 21.28], [2.41, 11.8, 21.28], [4.74, 12.0, 23.23], [4.47, 8.81, 23.36], [2.49, 8.95, 25.68], [2.42, 11.85, 25.98], [4.75, 12.18, 27.36], [4.42, 8.76, 27.62], [-4.06, 12.07, 6.87], [-4.25, 8.76, 6.6], [2.64, 14.94, 8.48], [-6.27, 11.78, 8.67], [-3.84, 12.08, 10.95], [-4.22, 8.8, 10.87], [2.84, 14.99, 12.93], [-6.22, 11.8, 12.93], [-3.78, 11.99, 15.02], [-4.21, 8.8, 15.02], [2.84, 14.99, 17.11], [-6.22, 11.8, 17.11], [-3.78, 11.99, 19.2], [-4.21, 8.8, 19.2], [2.84, 14.99, 21.28], [-6.22, 11.8, 21.28], [-3.78, 12.03, 23.44], [-4.24, 8.8, 23.39], [2.83, 14.99, 25.5], [-6.3, 11.85, 25.44], [-4.5, 12.75, 28.25], [-4.18, 8.98, 27.46], [-0.02, 6.07, 6.87], [-0.21, 2.76, 6.6], [6.68, 8.94, 8.48], [-2.24, 5.78, 8.67], [0.19, 6.08, 10.95], [-0.18, 2.79, 10.87], [6.88, 8.99, 12.93], [-2.19, 5.79, 12.93], [0.26, 5.99, 15.02], [-0.17, 2.79, 15.02], [6.88, 8.99, 17.11], [-2.19, 5.79, 17.11], [0.26, 5.99, 19.2], [-0.17, 2.79, 19.2], [6.88, 8.99, 21.28], [-2.19, 5.79, 21.28], [0.2, 6.01, 23.33], [-0.2, 2.78, 23.34], [6.57, 8.82, 25.77], [-2.2, 5.76, 25.55], [0.02, 6.02, 27.33], [-0.16, 2.74, 27.63], [-0.87, 6.6, 47.07], [5.1, 9.0, 47.16], [3.32, 3.22, 47.08], [-0.94, 4.43, 47.06], [1.24, 4.0, 46.84], [-2.85, 9.99, 46.84], [0.8, 1.91, 46.69], [1.16, 6.3, 46.71], [-1.09, 8.77, 46.93], [-5.21, 13.1, 46.66], [-4.17, 9.03, 45.46], [-2.4, 3.97, 45.5], [-2.13, 6.31, 45.34], [2.18, 8.77, 45.18], [0.16, 9.75, 45.23], [4.16, 3.8, 45.12], [6.61, 7.79, 45.06], [2.0, 4.3, 44.79], [2.24, 6.61, 44.82], [-4.09, 13.57, 44.8], [-2.97, 9.6, 43.45], [0.78, 1.77, 43.41], [-1.42, 4.27, 43.44], [-0.87, 8.73, 43.33], [-1.41, 6.57, 43.21], [-5.42, 12.61, 43.23], [0.79, 6.26, 43.11], [-3.52, 7.47, 43.05], [3.5, 7.41, 43.03], [0.77, 3.94, 42.98], [4.46, 10.44, 41.67], [-0.44, 0.95, 41.59], [-2.25, 10.59, 41.59], [2.33, 4.52, 41.43], [-2.33, 3.77, 41.34], [2.13, 6.76, 41.34], [1.92, 9.01, 41.25], [-1.99, 5.94, 41.09], [-4.22, 6.58, 41.09], [-0.2, 3.1, 41.01], [-5.03, 12.59, 39.77], [0.76, 6.13, 39.71], [-0.72, 9.07, 39.7], [3.48, 7.28, 39.62], [-2.84, 9.97, 39.53], [1.19, 3.96, 39.53], [-3.38, 7.83, 39.45], [5.62, 9.25, 39.36], [3.04, 2.74, 39.35], [-1.23, 6.95, 39.29], [-0.13, 2.99, 38.05], [2.01, 6.96, 37.97], [-6.25, 12.26, 37.97], [-2.35, 5.73, 37.82], [4.15, 3.76, 37.72], [0.11, 9.77, 37.72], [2.15, 4.8, 37.63], [-2.03, 10.28, 37.48], [-2.22, 3.57, 37.48], [-0.07, 7.54, 37.4], [1.03, 3.58, 36.16], [-3.24, 7.79, 36.1], [3.09, 7.28, 36.09], [3.17, 2.7, 36.0], [-5.44, 12.57, 35.92], [-1.39, 6.57, 35.92], [5.24, 9.25, 35.83], [0.52, 1.46, 35.74], [-0.96, 4.4, 35.74], [-3.25, 9.95, 35.68], [-0.01, 7.45, 34.35], [4.0, 3.9, 34.26], [1.78, 4.55, 34.26], [6.76, 7.49, 34.09], [2.12, 6.77, 34.04], [-2.35, 3.77, 34.03], [-2.54, 6.0, 33.94], [-6.01, 11.98, 33.76], [0.26, 9.6, 33.79], [4.25, 6.05, 33.63], [-1.03, 6.58, 32.38], [5.28, 9.08, 32.28], [3.27, 3.02, 32.28], [-1.02, 4.24, 32.25], [1.17, 3.97, 32.14], [-2.86, 9.98, 32.06], [0.65, 1.77, 31.97], [1.19, 6.28, 31.99], [-0.98, 8.76, 31.94], [-5.3, 12.87, 31.85], [-4.39, 8.99, 30.83], [-2.49, 3.97, 30.51], [-2.19, 6.19, 30.58], [2.01, 8.67, 30.46], [-0.26, 0.74, 30.32], [-4.26, 6.76, 30.38], [6.54, 7.66, 30.13], [1.95, 4.4, 30.14], [2.09, 6.58, 30.05], [-4.11, 13.46, 29.92], [-0.45, 15.61, 47.07], [-3.4, 12.0, 47.16], [3.74, 12.22, 47.08], [-0.52, 13.44, 47.06], [1.67, 13.0, 46.84], [5.65, 6.99, 46.84], [1.22, 10.92, 46.69], [1.58, 15.3, 46.71], [7.41, 5.77, 46.93], [3.29, 10.09, 46.66], [4.33, 6.03, 45.46], [-1.98, 12.97, 45.5], [-1.71, 15.32, 45.34], [-6.32, 11.77, 45.18], [-0.26, 0.75, 45.23], [-4.33, 6.8, 45.12], [-1.89, 10.79, 45.06], [2.42, 13.3, 44.79], [-6.26, 9.61, 44.82], [4.41, 10.57, 44.8], [5.53, 6.6, 43.45], [1.2, 10.78, 43.41], [-1.0, 13.27, 43.44], [7.63, 5.73, 43.33], [-0.99, 15.57, 43.21], [3.08, 9.6, 43.23], [1.21, 15.27, 43.11], [4.98, 4.47, 43.05], [-5.0, 10.41, 43.03], [1.19, 12.94, 42.98], [-4.04, 13.44, 41.67], [-0.02, 9.95, 41.59], [6.25, 7.59, 41.59], [2.75, 13.53, 41.43], [-1.91, 12.77, 41.34], [-6.37, 9.77, 41.34], [-6.57, 12.01, 41.25], [-1.57, 14.95, 41.09], [4.28, 3.58, 41.09], [0.22, 12.1, 41.01], [3.47, 9.59, 39.77], [1.18, 15.14, 39.71], [7.77, 6.07, 39.7], [-5.02, 10.28, 39.62], [5.66, 6.97, 39.53], [1.61, 12.96, 39.53], [5.12, 4.83, 39.45], [-2.88, 12.26, 39.36], [3.46, 11.74, 39.35], [-0.81, 15.96, 39.29], [0.29, 11.99, 38.05], [-6.49, 9.96, 37.97], [2.25, 9.26, 37.97], [-1.93, 14.74, 37.82], [-4.35, 6.77, 37.72], [-0.31, 0.76, 37.72], [2.57, 13.8, 37.63], [6.46, 7.28, 37.48], [-1.8, 12.58, 37.48], [0.35, 16.55, 37.4], [1.45, 12.58, 36.16], [5.26, 4.79, 36.1], [-5.4, 10.28, 36.09], [3.59, 11.71, 36.0], [3.06, 9.57, 35.92], [-0.97, 15.57, 35.92], [-3.26, 12.26, 35.83], [0.94, 10.46, 35.74], [-0.54, 13.4, 35.74], [5.25, 6.95, 35.68], [0.43, 16.47, 34.34], [-4.49, 6.95, 34.29], [2.19, 13.59, 34.27], [-1.72, 10.53, 34.09], [-6.33, 9.77, 34.02], [-1.91, 12.76, 34.06], [-2.1, 15.01, 33.98], [2.5, 8.97, 33.78], [-0.16, 0.59, 33.79], [-4.22, 9.11, 33.73], [-0.59, 15.6, 32.42], [-3.24, 12.21, 32.31], [3.73, 12.15, 32.33], [-0.54, 13.31, 32.3], [1.64, 12.97, 32.2], [5.64, 6.92, 32.17], [1.1, 10.83, 32.04], [1.63, 15.24, 31.93], [7.56, 5.79, 31.92], [3.23, 9.92, 31.81], [4.29, 6.13, 30.33], [-1.96, 13.04, 30.63], [-2.04, 15.31, 30.86], [-6.43, 11.69, 30.28], [0.09, 9.81, 30.37], [4.03, 3.75, 30.3], [-1.72, 10.95, 30.31], [2.37, 13.18, 29.88], [-6.25, 9.55, 30.04], [4.47, 10.63, 30.16]], "relaxed_positions_A": [[0.26, 12.07, 6.87], [0.07, 8.76, 6.6], [-1.96, 8.94, 8.48], [-1.95, 11.78, 8.67], [0.48, 12.08, 10.95], [0.1, 8.8, 10.87], [-1.76, 8.99, 12.93], [-1.91, 11.8, 12.93], [0.54, 11.99, 15.02], [0.11, 8.8, 15.02], [-1.76, 8.99, 17.11], [-1.91, 11.8, 17.11], [0.54, 11.99, 19.2], [0.11, 8.8, 19.2], [-1.76, 8.99, 21.28], [-1.91, 11.8, 21.28], [0.29, 12.06, 23.43], [0.1, 8.82, 23.35], [-1.88, 9.11, 25.46], [-1.93, 11.89, 25.52], [1.28, 12.31, 28.64], [0.06, 8.73, 27.4], [8.62, 6.07, 6.87], [0.35, 14.76, 6.6], [-1.68, 14.94, 8.48], [6.4, 5.78, 8.67], [8.83, 6.08, 10.95], [0.38, 14.8, 10.87], [-1.48, 14.99, 12.93], [6.45, 5.79, 12.93], [0.82, 17.99, 15.02], [0.39, 14.8, 15.02], [-1.48, 14.99, 17.11], [6.45, 5.79, 17.11], [0.82, 17.99, 19.2], [0.39, 14.8, 19.2], [-1.48, 14.99, 21.28], [6.45, 5.79, 21.28], [8.77, 6.06, 23.38], [0.38, 14.77, 23.37], [-1.48, 14.92, 25.67], [6.54, 5.79, 25.45], [8.64, 6.01, 27.18], [0.01, 14.61, 28.13], [4.3, 6.07, 6.87], [-3.97, 14.76, 6.6], [2.08, 2.94, 8.48], [2.08, 5.78, 8.67], [4.51, 6.08, 10.95], [4.14, 2.79, 10.87], [2.28, 2.99, 12.93], [2.13, 5.79, 12.93], [4.58, 5.99, 15.02], [-3.92, 14.8, 15.02], [2.28, 2.99, 17.11], [2.13, 5.79, 17.11], [4.58, 5.99, 19.2], [4.15, 2.79, 19.2], [2.28, 2.99, 21.28], [2.13, 5.79, 21.28], [4.57, 6.06, 23.28], [4.16, 2.82, 23.37], [2.1, 3.05, 25.35], [1.96, 5.86, 25.44], [5.61, 6.52, 28.92], [4.13, 3.28, 27.2], [4.58, 12.07, 6.87], [4.39, 8.76, 6.6], [2.36, 8.94, 8.48], [2.36, 11.78, 8.67], [4.79, 12.08, 10.95], [4.42, 8.8, 10.87], [2.56, 8.99, 12.93], [2.41, 11.8, 12.93], [4.86, 11.99, 15.02], [4.43, 8.8, 15.02], [2.56, 8.99, 17.11], [2.41, 11.8, 17.11], [4.86, 11.99, 19.2], [4.43, 8.8, 19.2], [2.56, 8.99, 21.28], [2.41, 11.8, 21.28], [4.77, 12.01, 23.23], [4.45, 8.8, 23.38], [2.51, 8.93, 25.64], [2.43, 11.84, 25.95], [4.76, 12.24, 27.33], [4.41, 8.68, 27.63], [-4.06, 12.07, 6.87], [-4.25, 8.76, 6.6], [2.64, 14.94, 8.48], [-6.27, 11.78, 8.67], [-3.84, 12.08, 10.95], [-4.22, 8.8, 10.87], [2.84, 14.99, 12.93], [-6.22, 11.8, 12.93], [-3.78, 11.99, 15.02], [-4.21, 8.8, 15.02], [2.84, 14.99, 17.11], [-6.22, 11.8, 17.11], [-3.78, 11.99, 19.2], [-4.21, 8.8, 19.2], [2.84, 14.99, 21.28], [-6.22, 11.8, 21.28], [-3.76, 12.05, 23.43], [-4.23, 8.79, 23.38], [2.8, 14.99, 25.45], [-6.3, 11.85, 25.42], [-4.42, 12.82, 28.14], [-4.24, 8.98, 27.41], [-0.02, 6.07, 6.87], [-0.21, 2.76, 6.6], [6.68, 8.94, 8.48], [-2.24, 5.78, 8.67], [0.19, 6.08, 10.95], [-0.18, 2.79, 10.87], [6.88, 8.99, 12.93], [-2.19, 5.79, 12.93], [0.26, 5.99, 15.02], [-0.17, 2.79, 15.02], [6.88, 8.99, 17.11], [-2.19, 5.79, 17.11], [0.26, 5.99, 19.2], [-0.17, 2.79, 19.2], [6.88, 8.99, 21.28], [-2.19, 5.79, 21.28], [0.19, 6.05, 23.3], [-0.22, 2.81, 23.35], [6.6, 8.8, 25.77], [-2.22, 5.77, 25.49], [-0.01, 6.02, 27.31], [-0.18, 2.73, 27.66], [-0.9, 6.57, 46.8], [5.07, 8.97, 46.88], [3.29, 3.19, 46.81], [-0.97, 4.4, 46.78], [1.22, 3.96, 46.57], [-2.88, 9.96, 46.56], [0.77, 1.88, 46.41], [1.13, 6.26, 46.44], [-1.12, 8.73, 46.66], [-5.23, 13.06, 46.39], [-4.2, 9.0, 45.18], [-2.43, 3.93, 45.23], [-2.16, 6.28, 45.07], [2.15, 8.73, 44.91], [0.13, 9.72, 44.95], [4.14, 3.76, 44.84], [6.58, 7.75, 44.79], [1.97, 4.27, 44.52], [2.21, 6.58, 44.54], [-4.12, 13.54, 44.52], [-3.0, 9.57, 43.17], [0.75, 1.74, 43.14], [-1.45, 4.23, 43.16], [-0.89, 8.7, 43.05], [-1.44, 6.54, 42.93], [-5.45, 12.57, 42.96], [0.76, 6.23, 42.84], [-3.55, 7.44, 42.77], [3.47, 7.38, 42.75], [0.74, 3.91, 42.71], [4.43, 10.4, 41.39], [-0.47, 0.92, 41.31], [-2.28, 10.56, 41.31], [2.3, 4.49, 41.16], [-2.36, 3.73, 41.07], [2.1, 6.73, 41.07], [1.89, 8.97, 40.98], [-2.02, 5.91, 40.82], [-4.25, 6.55, 40.82], [-0.23, 3.06, 40.74], [-5.06, 12.55, 39.5], [0.73, 6.1, 39.44], [-0.75, 9.04, 39.43], [3.45, 7.25, 39.34], [-2.87, 9.94, 39.26], [1.16, 3.93, 39.26], [-3.41, 7.8, 39.18], [5.59, 9.22, 39.09], [3.01, 2.71, 39.08], [-1.26, 6.92, 39.02], [-0.16, 2.96, 37.77], [1.98, 6.93, 37.69], [-6.28, 12.22, 37.69], [-2.38, 5.7, 37.54], [4.12, 3.73, 37.45], [0.08, 9.73, 37.45], [2.12, 4.77, 37.36], [-2.06, 10.25, 37.21], [-2.25, 3.54, 37.21], [-0.1, 7.51, 37.12], [1.0, 3.54, 35.88], [-3.27, 7.76, 35.82], [3.06, 7.25, 35.81], [3.14, 2.67, 35.72], [-5.47, 12.53, 35.64], [-1.42, 6.54, 35.64], [5.21, 9.22, 35.56], [0.49, 1.43, 35.47], [-0.99, 4.36, 35.46], [-3.28, 9.91, 35.4], [-0.03, 7.4, 34.16], [3.97, 3.89, 34.06], [1.77, 4.54, 34.07], [6.75, 7.46, 33.9], [2.09, 6.74, 33.84], [-2.37, 3.74, 33.83], [-2.57, 5.97, 33.75], [-6.07, 11.93, 33.57], [0.22, 9.52, 33.6], [4.22, 6.04, 33.45], [-1.04, 6.52, 32.23], [5.22, 9.06, 32.17], [3.21, 2.98, 32.18], [-1.04, 4.21, 32.11], [1.14, 3.93, 32.0], [-2.86, 9.96, 31.91], [0.62, 1.74, 31.86], [1.14, 6.21, 31.87], [-1.01, 8.7, 31.81], [-5.34, 12.85, 31.73], [-4.4, 8.95, 30.76], [-2.59, 3.95, 30.45], [-2.29, 6.13, 30.54], [1.97, 8.61, 30.47], [-0.29, 0.69, 30.27], [-4.32, 6.71, 30.36], [6.55, 7.68, 30.11], [1.97, 4.4, 30.09], [2.15, 6.55, 30.03], [-4.14, 13.46, 29.86], [-0.48, 15.57, 46.8], [-3.43, 11.97, 46.88], [3.72, 12.19, 46.81], [-0.55, 13.4, 46.78], [1.64, 12.96, 46.57], [5.62, 6.96, 46.56], [1.19, 10.88, 46.41], [1.55, 15.27, 46.44], [7.38, 5.73, 46.66], [3.26, 10.06, 46.39], [4.3, 6.0, 45.18], [-2.01, 12.94, 45.23], [-1.74, 15.28, 45.07], [-6.35, 11.73, 44.91], [-0.29, 0.72, 44.95], [-4.36, 6.76, 44.84], [-1.92, 10.75, 44.79], [2.39, 13.27, 44.52], [-6.29, 9.58, 44.54], [4.38, 10.54, 44.52], [5.5, 6.57, 43.17], [1.17, 10.74, 43.14], [-1.03, 13.24, 43.16], [7.6, 5.7, 43.05], [-1.02, 15.54, 42.93], [3.05, 9.57, 42.96], [1.18, 15.23, 42.84], [4.95, 4.44, 42.77], [-5.02, 10.38, 42.75], [1.16, 12.91, 42.71], [-4.07, 13.4, 41.39], [-0.05, 9.92, 41.31], [6.22, 7.56, 41.31], [2.72, 13.49, 41.16], [-1.94, 12.74, 41.07], [-6.4, 9.73, 41.07], [-6.6, 11.97, 40.98], [-1.6, 14.91, 40.82], [4.25, 3.55, 40.82], [0.19, 12.07, 40.74], [3.44, 9.55, 39.5], [1.15, 15.1, 39.44], [7.74, 6.04, 39.43], [-5.05, 10.25, 39.34], [5.63, 6.93, 39.26], [1.58, 12.93, 39.26], [5.09, 4.8, 39.18], [-2.91, 12.22, 39.09], [3.43, 11.71, 39.08], [-0.84, 15.92, 39.02], [0.26, 11.96, 37.77], [-6.52, 9.93, 37.69], [2.22, 9.22, 37.69], [-1.96, 14.7, 37.54], [-4.38, 6.73, 37.45], [-0.34, 0.73, 37.45], [2.54, 13.77, 37.36], [6.44, 7.25, 37.21], [-1.83, 12.54, 37.21], [0.32, 16.51, 37.12], [1.42, 12.55, 35.88], [5.23, 4.76, 35.82], [-5.43, 10.25, 35.81], [3.56, 11.67, 35.72], [3.03, 9.53, 35.64], [-1.0, 15.54, 35.64], [-3.29, 12.22, 35.56], [0.91, 10.43, 35.47], [-0.57, 13.37, 35.46], [5.22, 6.91, 35.4], [0.4, 16.41, 34.15], [-4.51, 6.95, 34.1], [2.18, 13.58, 34.1], [-1.74, 10.49, 33.89], [-6.36, 9.73, 33.82], [-1.94, 12.73, 33.86], [-2.14, 14.97, 33.79], [2.43, 8.91, 33.61], [-0.2, 0.52, 33.6], [-4.25, 9.09, 33.54], [-0.61, 15.53, 32.27], [-3.3, 12.17, 32.18], [3.65, 12.1, 32.24], [-0.57, 13.27, 32.17], [1.6, 12.93, 32.08], [5.64, 6.92, 32.05], [1.07, 10.8, 31.96], [1.59, 15.16, 31.82], [7.52, 5.72, 31.8], [3.18, 9.9, 31.72], [4.3, 6.08, 30.31], [-2.03, 13.0, 30.57], [-2.1, 15.22, 30.8], [-6.5, 11.62, 30.3], [0.09, 9.77, 30.32], [4.01, 3.7, 30.26], [-1.69, 10.94, 30.29], [2.38, 13.17, 29.87], [-6.25, 9.5, 30.0], [4.39, 10.62, 30.11]], "largest_force_eV_per_A": 0.057}, "notes_on_the_results": {"warnings": ["The joined cell has rearranged, moving an atom of Ge in GeTe by 1.8 Å, and another search could end elsewhere.", "The crystals have begun to react or mix, and the values include that. These atoms have lost at least half of their shortest bonds to their own crystal, and are bonded to the other: 2 Ge of GeTe (from Te to O).", "The comparison with measurements had no search of the whole zone, and took every spin–orbit shift from r²SCAN, so it doesn't test how the edges of GeTe are found here."], "why_null": "Values of lattice_lengths_A and fit that aren't known to be sound are left out."}, "run_times": ["structure search with the learned potential PET-MAD and D3 (332 atoms): 1,353 s on 16 vCPUs (AMD EPYC).", "r²SCAN+rVV10 potentials and edges of a bulk crystal in our DFT code, 2 runs (2 to 40 atoms): 11 to 13 s each on 16 vCPUs (AMD EPYC).", "HSE06 band edges of a bulk crystal in our DFT code (2 atoms): 11 s on 16 vCPUs (AMD EPYC).", "HSE06 band edges of a bulk crystal in our DFT code (40 atoms): 82 s on 60 vCPUs (AMD EPYC).", "r²SCAN+rVV10 relaxation of a slab in our DFT code, 2 runs (332 atoms): 1,842 to 2,213 s each on 60 vCPUs (Intel Xeon).", "r²SCAN+rVV10 single point of a slab in our DFT code, 2 runs (332 atoms): 513 to 649 s each on 60 vCPUs (Intel Xeon).", "r²SCAN+rVV10 relaxation of a slab in our DFT code, 3 runs (132 to 200 atoms): 297 to 588 s each on 16 vCPUs (AMD EPYC, Intel Xeon).", "r²SCAN+rVV10 single point of a slab in our DFT code, 3 runs (132 to 200 atoms): 102 to 168 s each on 16 vCPUs (Intel Xeon).", "HSE06 band edges of GeTe, at listed points and over the zone, in our DFT code (2 atoms): 11 s on 16 vCPUs (AMD EPYC).", "HSE06 band edges of GeTe over the zone, without and with spin–orbit coupling, each started from r²SCAN, in our DFT code (2 atoms): 110 s on 16 vCPUs (Intel Xeon).", "HSE06 band edges of Tm₂O₃, at listed points and over the zone, in our DFT code (40 atoms): 32 s on 16 vCPUs (Intel Xeon)."]}